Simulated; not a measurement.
{"material": "Fm-3m HoAs(100) on Cm AlGa₃N₄(010) [wurtzite (11-20)]", "family": "metals on semiconductors and insulators", "design": {"substrate": "AlGa3N4", "film": "HoAs", "fit": 1}, "method": "One abrupt interface between two stoichiometric slabs in vacuum, at 0 K, with the film strained to the substrate. Indices are on the axes of each space group's standard setting. Each crystal was relaxed beforehand in r²SCAN+rVV10 in VASP. The learned potential PET-MAD ranked its faces and endings, and with D3 chose the arrangement, and but for magnetic metals and some other magnets set the film's thinning and inner displacements and each slab's far face, which DFT holds as they are. r²SCAN+rVV10 in our DFT code (PAW, 480 eV, dipole correction) relaxed up to 6 Å on each side of the interface, and the same atoms of each slab alone, for up to three pairs of endings. The values are those of the pair with the highest work of separation less the cost of its two cuts, which is the potential's less what the bare slabs gain in DFT. Band edges are those of the unstrained bulk crystals in HSE06, plus any spin–orbit shift from r²SCAN in VASP, lined up by the atoms' potentials in each slab's middle, and followed to the interface along any field there.", "check_against_measurements": {"summary": "The barriers were compared with published measurements on 249 pairs, whatever face was measured and with a pair's two barriers related by its measured gap, and were 0.45 eV off for electrons and 0.53 for holes (root mean square), with the largest misses on wide gaps. Their differences between two substrates under one metal beat predicting none, though for electrons only narrowly without the gaps of over 5 eV, but those between two metals on one substrate didn't: they were 0.44 eV off against 0.38, though 70% of those measured at 0.2 eV or more had the right sign. The works were compared with those of 62 pairs, mostly from liquid drops on ceramics or glass and then raised by 28% (the median by which the solid metals' calculated surface energies exceed their liquids' measured surface tensions), and were 0.76 J/m² too high on average, most of all on nitrides, SiC and diamond, and their differences were worse than predicting none (1.04 against 0.54 J/m²). The dipole is unchecked. Where two metals' barriers were calculated to differ by 0.65 eV or more, the measured difference was typically a third of that, so a ranking of metals is the calculation's, and may not hold in real contacts. The 25 electron barriers that were calculated at 0.6 eV or less, with 1.5 eV or more for holes, were 0.5 eV too low on average. About a fifth of the library was added after this comparison: most of its magnets, ordered alloys and semimetals, every crystal of over 24 atoms, and those with Pr, Nd or a noble gas. Eleven electron barriers with those metals, seven of them Cr's, were then 0.77 eV off, or 0.43 without Cr on BN, which was 2.2 eV too low. Three more were stopped unfinished.", "properties": {"electron barrier": {"bar": "missed, with an error in a change of substrate of 0.63 eV, against a bar of 0.40 and 1.31 for predicting no change", "least_change_taken_as_resolved": "0.65 eV"}, "hole barrier": {"bar": "missed, with an error in a change of substrate of 0.80 eV, against a bar of 0.40 and 1.71 for predicting no change", "least_change_taken_as_resolved": "0.8 eV"}}, "failed": {"a barrier's change between two metals on one substrate": "an error of 0.44 eV, against a bar of 0.40 and 0.38 for predicting no change", "work of separation": "an error in a change of 1.04 J/m², against a bar of 0.45 and 0.54 for predicting no change"}}, "known_limit": "Against measurements of liquid metals on crystals with a gap, this method's works of separation did worse than predicting no change. They are those of ideal, clean faces, and can be many times the measured ones, above all on diamond, SiC and nitrides. Where our DFT code holds a lanthanide's 4f shell in the core, it uses pslibrary's PAW files with an added f projector. That projector was set by agreement with VASP, so a repeat in VASP isn't wholly independent. Our DFT code often warns that a k-mesh, which is shifted off Γ, lacks the crystal's symmetry. For 107 bulk crystals with that warning, the HSE06 gaps were within 0.1 eV of VASP's. Its effect on the slabs is untested.", "warnings": ["The 4f electrons of Ho are held in the core, as for a trivalent atom, by pslibrary's PAW files with an added f projector that was set by agreement with VASP.", "AlGa₃N₄ is a small ordered cell, which stands for a crystal whose mixed atoms are usually disordered. Its gap and band edges may differ from a random one's by a few tenths of an eV.", "Nothing tests how far the two crystals would react in time, or whether this interface could be grown. Other faces, endings or oxygen contents can give very different values."], "caution": "Some of these results are doubtful; see the notes after them.", "substrate": {"formula": "AlGa3N4", "space_group": "Cm", "lattice_lengths_A": [11.642, 3.161, 5.475], "face": "(010)", "cells_in_the_ending": 1, "outer_planes_before_relaxing": "AlGa₃N₄, AlGa₃N₄ at 1.6 Å", "on_the_relaxed_bare_face": "each element's outermost atom lies at a depth of 0.0 Å for N, 0.2 Å for Ga and 0.3 Å for Al", "hse06_gap_eV": 3.73, "r2scan_rvv10_gap_without_spin_orbit_coupling_eV": 2.87, "spin_orbit_coupling_included": true, "bare_ionisation_energy_eV": 6.68, "bare_electron_affinity_eV": 2.95}, "film": {"formula": "HoAs", "space_group": "Fm-3m", "lattice_lengths_A": [5.763, 5.763, 5.763], "face": "(100)", "cells_in_the_ending": 1, "outer_planes_before_relaxing": "HoAs, HoAs at 2.9 Å", "on_the_relaxed_bare_face": "each element's outermost atom lies at a depth of 0.0 Å for As and 0.2 Å for Ho", "note": "The lattice lengths are the unstrained crystal's, and the bare levels the strained film's.", "bare_work_function_eV": 3.94}, "fit": "10 cells of HoAs(100) on 3 of AlGa₃N₄(010), with [001] along [102], in 168.8 Å² and 368 atoms; the film is strained by +4.4% and −2.6% in the plane and +0.1% along its normal", "values": {"electron_barrier_eV": 1.47, "hole_barrier_eV": 2.26, "work_of_separation_J_per_m2": 0.88, "shortest_distance_across_A": 2.33, "interface_dipole_eV": -0.49}, "standard_errors": {"electron_barrier_eV": 0.07, "hole_barrier_eV": 0.07, "interface_dipole_eV": 0.07}, "definitions": {"electron_barrier_eV": "The substrate's conduction edge less the Fermi level.", "hole_barrier_eV": "The Fermi level less the substrate's valence edge.", "work_of_separation_J_per_m2": "The energy to part the interface into two relaxed slabs, with the film still strained.", "shortest_distance_across_A": "The shortest distance between an atom of the substrate and one of the film.", "interface_dipole_eV": "How far joining raises the film's levels against the substrate's, from where a common vacuum level puts them.", "standard_errors": "Rough allowances for tied endings, a field in a slab, charge in r²SCAN's bands or a semimetal's gap on the k-mesh. They aren't statistical, and leave out the method's own error."}, "search": ["the learned potential PET-MAD, with D3's dispersion, relaxed 32 placings, and has a work of separation of 0.88 J/m² for this one", "AlGa₃N₄ ends, before relaxing and in one cell of its face, in AlGa₃N₄, AlGa₃N₄ at 1.6 Å", "HoAs ends, before relaxing and in one cell of its face, in HoAs, HoAs at 2.9 Å", "AlGa₃N₄'s indices are on its ordered cell's axes, and its (010) is the (11-20) face of its parent wurtzite", "the potential has no spin, and was given Y in place of Ho"], "other_endings": [], "bonding": "shortest distance across 2.33 Å (Ho–N, the film's atom first); contacts within 1.17 times their covalent radii and 0.7 Å of both atoms' shortest: Ho–N 5.3 per nm² at 2.33–3.04 Å, As–Ga 3.6 per nm² at 2.53–2.80 Å, Ho–Ga 4.1 per nm² at 2.87–3.25 Å, Ho–Al 1.2 per nm² at 3.02–3.23 Å", "structure": {"cell_A": [[5.476, 10.274, 0.0], [-10.95, 10.274, 0.0], [0.0, 0.0, 43.2]], "symbols": "Ga Ga Ga Al N N N N Ga Ga Ga Al N N N N Ga Ga Ga Al N N N N Ga Ga Ga Al N N N N Ga Ga Ga Al N N N N Ga Ga Ga Al N N N N Ga Ga Ga Al N N N N Ga Ga Ga Al N N N N Ga Ga Ga Al N N N N Ga Ga Ga Al N N N N Ga Ga Ga Al N N N N Ga Ga Ga Al N N N N Ga Ga Ga Al N N N N Ga Ga Ga Al N N N N Ga Ga Ga Al N N N N Ga Ga Ga Al N N N N Ga Ga Ga Al N N N N Ga Ga Ga Al N N N N Ga Ga Ga Al N N N N Ga Ga Ga Al N N N N Ga Ga Ga Al N N N N Ga Ga Ga Al N N N N Ga Ga Ga Al N N N N Ga Ga Ga Al N N N N Ga Ga Ga Al N N N N Ga Ga Ga Al N N N N Ga Ga Ga Al N N N N Ga Ga Ga Al N N N N Ga Ga Ga Al N N N N Ga Ga Ga Al N N N N Ga Ga Ga Al N N N N Ga Ga Ga Al N N N N Ga Ga Ga Al N N N N Ga Ga Ga Al N N N N Ga Ga Ga Al N N N N Ga Ga Ga Al N N N N Ho As Ho As Ho As Ho As Ho As Ho As Ho As Ho As Ho As Ho As Ho As Ho As Ho As Ho As Ho As Ho As Ho As Ho As Ho As Ho As Ho As Ho As Ho As Ho As Ho As Ho As Ho As Ho As Ho As Ho As Ho As Ho As Ho As Ho As Ho As Ho As Ho As Ho As Ho As Ho As", "substrate_atoms": 288, "positions_from_the_learned_potential_A": [[-2.94, 15.3, 7.54], [-4.39, 12.72, 7.56], [-2.92, 10.17, 7.54], [-4.38, 17.89, 7.58], [-2.72, 13.49, 7.4], [-4.6, 10.92, 7.29], [-8.24, 8.36, 7.35], [-4.57, 16.13, 7.33], [-5.5, 10.28, 8.86], [-7.28, 7.72, 8.87], [-5.49, 15.43, 8.86], [-1.81, 12.86, 8.89], [-5.44, 18.6, 8.93], [-1.82, 16.06, 8.9], [-0.04, 13.48, 8.91], [-1.83, 10.96, 8.9], [-2.74, 15.41, 10.51], [-4.56, 12.86, 10.52], [-2.74, 10.29, 10.52], [-4.55, 17.99, 10.52], [-2.69, 13.45, 10.5], [-4.57, 10.91, 10.48], [-8.24, 8.34, 10.49], [-4.57, 16.09, 10.49], [-5.47, 10.27, 12.07], [-7.3, 7.72, 12.07], [-5.46, 15.43, 12.07], [-1.82, 12.86, 12.07], [-5.43, 18.59, 12.07], [-1.82, 16.05, 12.07], [-0.03, 13.48, 12.07], [-1.82, 10.96, 12.07], [-2.74, 15.41, 13.66], [-4.56, 12.86, 13.66], [-2.73, 10.29, 13.66], [-4.56, 18.0, 13.66], [-2.7, 13.45, 13.66], [-4.56, 10.91, 13.66], [-8.25, 8.34, 13.66], [-4.55, 16.1, 13.66], [-5.47, 10.27, 15.24], [-7.3, 7.72, 15.24], [-5.46, 15.43, 15.24], [-1.82, 12.86, 15.24], [-5.43, 18.59, 15.24], [-1.82, 16.05, 15.24], [-0.03, 13.48, 15.24], [-1.82, 10.96, 15.24], [-2.74, 15.41, 16.82], [-4.56, 12.86, 16.82], [-2.73, 10.29, 16.82], [-4.56, 18.0, 16.82], [-2.7, 13.45, 16.82], [-4.56, 10.91, 16.82], [-8.25, 8.34, 16.82], [-4.55, 16.1, 16.82], [-5.47, 10.27, 18.4], [-7.3, 7.72, 18.4], [-5.46, 15.43, 18.4], [-1.82, 12.86, 18.4], [-5.43, 18.59, 18.4], [-1.82, 16.05, 18.4], [-0.03, 13.48, 18.4], [-1.82, 10.96, 18.4], [-2.73, 15.42, 19.97], [-4.55, 12.85, 19.94], [-2.73, 10.3, 19.97], [-4.55, 18.01, 19.96], [-2.7, 13.46, 19.96], [-4.56, 10.91, 19.98], [-8.25, 8.36, 19.97], [-4.55, 16.11, 19.97], [-5.48, 10.25, 21.54], [-7.28, 7.73, 21.51], [-5.46, 15.42, 21.49], [-1.8, 12.88, 21.5], [-5.45, 18.6, 21.53], [-1.81, 16.07, 21.55], [-0.02, 13.47, 21.55], [-1.82, 10.98, 21.55], [-2.69, 15.46, 23.18], [-4.48, 12.82, 23.03], [-2.78, 10.37, 23.13], [-4.56, 18.0, 23.09], [-2.67, 13.53, 23.05], [-4.6, 10.89, 23.15], [-8.29, 8.39, 23.07], [-4.52, 16.12, 23.1], [-5.46, 10.07, 24.69], [-7.35, 7.7, 24.54], [-5.62, 15.24, 24.34], [-1.77, 12.98, 24.56], [-5.42, 18.59, 24.61], [-1.73, 16.11, 24.75], [-0.01, 13.45, 24.74], [-2.05, 11.17, 24.71], [2.54, 5.03, 7.54], [1.08, 2.45, 7.56], [-8.39, 10.17, 7.54], [1.09, 7.61, 7.58], [-8.19, 13.49, 7.4], [-10.07, 10.92, 7.29], [2.71, 8.36, 7.35], [0.9, 5.85, 7.33], [5.45, 10.28, 8.86], [3.67, 7.72, 8.87], [-0.01, 5.15, 8.86], [-7.28, 12.86, 8.89], [0.04, 8.32, 8.93], [-7.3, 16.06, 8.9], [-5.51, 13.48, 8.91], [-7.3, 10.96, 8.9], [2.73, 5.14, 10.51], [0.92, 2.58, 10.52], [-8.21, 10.29, 10.52], [0.92, 7.72, 10.52], [-8.17, 13.45, 10.5], [-10.05, 10.91, 10.48], [2.71, 8.34, 10.49], [0.91, 5.81, 10.49], [-5.47, 20.55, 12.07], [3.65, 7.72, 12.07], [0.01, 5.16, 12.07], [-7.3, 12.86, 12.07], [0.04, 8.31, 12.07], [-7.3, 16.05, 12.07], [-5.51, 13.48, 12.07], [-7.29, 10.96, 12.07], [-8.21, 15.41, 13.66], [0.91, 2.58, 13.66], [-8.2, 10.29, 13.66], [0.92, 7.72, 13.66], [-8.17, 13.45, 13.66], [-10.04, 10.91, 13.66], [2.7, 8.34, 13.66], [0.92, 5.83, 13.66], [-5.47, 20.55, 15.24], [3.65, 7.72, 15.24], [0.01, 5.16, 15.24], [-7.3, 12.86, 15.24], [0.04, 8.31, 15.24], [-7.3, 16.05, 15.24], [-5.51, 13.48, 15.24], [-7.29, 10.96, 15.24], [-8.21, 15.41, 16.82], [0.91, 2.58, 16.82], [-8.2, 10.29, 16.82], [0.92, 7.72, 16.82], [-8.17, 13.45, 16.82], [-10.04, 10.91, 16.82], [2.7, 8.34, 16.82], [0.92, 5.83, 16.82], [-5.47, 20.55, 18.4], [3.65, 7.72, 18.4], [0.01, 5.16, 18.4], [-7.3, 12.86, 18.4], [0.04, 8.31, 18.4], [-7.3, 16.05, 18.4], [-5.51, 13.48, 18.4], [-7.29, 10.96, 18.4], [2.73, 5.14, 19.98], [0.91, 2.61, 19.99], [-8.2, 10.31, 19.98], [0.92, 7.72, 19.98], [-8.18, 13.46, 19.99], [-10.03, 10.94, 19.96], [2.7, 8.33, 20.0], [0.92, 5.82, 20.0], [-0.01, 0.02, 21.49], [3.66, 7.7, 21.58], [-0.0, 5.16, 21.58], [-7.3, 12.86, 21.56], [0.05, 8.31, 21.58], [-7.3, 16.02, 21.6], [-5.51, 13.47, 21.5], [-7.28, 10.97, 21.57], [2.7, 5.11, 23.18], [0.87, 2.65, 23.28], [-8.15, 10.34, 23.19], [0.95, 7.75, 23.18], [-8.18, 13.42, 23.23], [-9.95, 10.99, 23.07], [2.73, 8.27, 23.24], [0.91, 5.84, 23.21], [5.38, 10.11, 24.26], [3.8, 7.56, 24.75], [-0.13, 5.23, 24.72], [-7.04, 12.75, 24.6], [0.05, 8.48, 24.7], [-7.32, 15.9, 24.8], [-5.37, 13.45, 24.52], [-7.2, 10.93, 24.8], [-2.94, 5.03, 7.54], [1.08, 12.72, 7.56], [2.56, 10.17, 7.54], [-4.38, 7.61, 7.58], [-2.72, 3.22, 7.4], [0.88, 10.92, 7.29], [-2.76, 8.36, 7.35], [-4.57, 5.85, 7.33], [-0.02, 10.28, 8.86], [-1.81, 7.72, 8.87], [-5.49, 5.15, 8.86], [-1.81, 2.59, 8.89], [-5.44, 8.32, 8.93], [-1.83, 5.78, 8.9], [-0.04, 3.2, 8.91], [3.65, 10.96, 8.9], [-2.74, 5.14, 10.51], [0.92, 12.86, 10.52], [2.74, 10.29, 10.52], [-4.55, 7.72, 10.52], [-2.69, 3.17, 10.5], [0.9, 10.91, 10.48], [-2.76, 8.34, 10.49], [-4.57, 5.81, 10.49], [0.0, 10.27, 12.07], [-1.82, 7.72, 12.07], [-5.47, 5.16, 12.07], [-1.82, 2.59, 12.07], [-5.43, 8.31, 12.07], [-1.82, 5.77, 12.07], [-0.03, 3.21, 12.07], [3.66, 10.96, 12.07], [-2.74, 5.14, 13.66], [0.92, 12.86, 13.66], [2.75, 10.29, 13.66], [-4.56, 7.72, 13.66], [-2.7, 3.17, 13.66], [0.91, 10.91, 13.66], [-2.77, 8.34, 13.66], [-4.55, 5.83, 13.66], [0.0, 10.27, 15.24], [-1.82, 7.72, 15.24], [-5.47, 5.16, 15.24], [-1.82, 2.59, 15.24], [-5.43, 8.31, 15.24], [-1.82, 5.77, 15.24], [-0.03, 3.21, 15.24], [3.66, 10.96, 15.24], [-2.74, 5.14, 16.82], [0.92, 12.86, 16.82], [2.75, 10.29, 16.82], [-4.56, 7.72, 16.82], [-2.7, 3.17, 16.82], [0.91, 10.91, 16.82], [-2.77, 8.34, 16.82], [-4.55, 5.83, 16.82], [0.0, 10.27, 18.4], [-1.82, 7.72, 18.4], [-5.47, 5.16, 18.4], [-1.82, 2.59, 18.4], [-5.43, 8.31, 18.4], [-1.82, 5.77, 18.4], [-0.03, 3.21, 18.4], [3.66, 10.96, 18.4], [-2.73, 5.13, 19.97], [0.92, 12.85, 19.97], [2.74, 10.28, 19.97], [-4.56, 7.72, 19.95], [-2.69, 3.17, 19.98], [0.91, 10.9, 20.0], [-2.78, 8.35, 19.96], [-4.54, 5.82, 19.97], [-0.01, 10.28, 21.58], [-1.82, 7.72, 21.49], [-5.46, 5.15, 21.53], [-1.83, 2.57, 21.54], [-5.43, 8.3, 21.52], [-1.83, 5.78, 21.56], [-0.04, 3.21, 21.61], [3.63, 10.94, 21.56], [-2.73, 5.12, 23.16], [0.9, 12.84, 23.15], [2.69, 10.22, 23.15], [-4.58, 7.68, 23.11], [-2.74, 3.16, 23.12], [0.86, 10.91, 23.23], [-2.82, 8.41, 23.07], [-4.53, 5.78, 23.12], [-0.3, 10.36, 24.73], [-1.62, 7.7, 24.31], [0.04, 15.36, 24.65], [-1.8, 2.38, 24.5], [-5.55, 8.2, 24.6], [-1.88, 5.93, 24.67], [-0.27, 3.34, 24.78], [3.76, 10.86, 24.57], [-9.75, 12.39, 35.76], [-8.38, 14.96, 35.91], [-8.38, 14.96, 32.97], [-9.75, 12.39, 32.94], [-9.72, 12.4, 30.04], [-8.36, 14.98, 30.06], [-8.25, 15.03, 27.05], [-9.69, 12.34, 27.2], [-4.82, 9.31, 35.76], [-3.45, 11.88, 35.91], [-3.45, 11.88, 32.97], [-4.82, 9.31, 32.94], [-4.84, 9.34, 30.05], [-3.45, 11.86, 30.05], [-3.4, 11.76, 27.08], [-4.75, 9.37, 27.2], [-8.65, 8.28, 35.76], [-7.28, 10.85, 35.91], [-7.28, 10.85, 32.97], [-8.65, 8.28, 32.94], [-8.62, 8.29, 30.01], [-7.28, 10.83, 30.1], [-7.34, 10.83, 27.13], [-8.65, 8.26, 27.06], [-7.01, 17.53, 35.76], [-5.64, 20.1, 35.91], [-5.64, 20.1, 32.97], [-7.01, 17.53, 32.94], [-7.04, 17.57, 30.07], [-5.64, 20.11, 30.06], [5.25, 9.87, 27.21], [3.85, 7.41, 27.3], [-3.73, 5.2, 35.76], [-2.35, 7.77, 35.91], [-2.35, 7.77, 32.97], [-3.73, 5.2, 32.94], [-3.78, 5.19, 30.01], [-2.35, 7.75, 30.05], [-2.34, 7.7, 27.27], [-3.83, 5.27, 27.06], [-2.08, 14.45, 35.76], [-6.19, 6.74, 35.91], [-6.19, 6.74, 32.97], [-2.08, 14.45, 32.94], [-2.07, 14.39, 30.0], [-6.2, 6.74, 30.03], [-6.23, 6.78, 27.06], [-2.21, 14.29, 27.13], [-5.91, 13.42, 35.76], [-4.54, 15.99, 35.91], [-4.54, 15.99, 32.97], [-5.92, 13.42, 32.94], [-5.94, 13.4, 30.07], [-4.55, 16.0, 30.05], [-4.54, 15.98, 27.29], [-6.0, 13.4, 27.28], [2.85, 11.37, 35.76], [-1.26, 3.66, 35.91], [-1.26, 3.66, 32.97], [2.85, 11.36, 32.94], [2.83, 11.41, 30.04], [-1.26, 3.68, 30.07], [-1.11, 3.63, 27.19], [2.79, 11.55, 27.18], [-0.99, 10.34, 35.76], [0.38, 12.91, 35.91], [0.38, 12.91, 32.97], [-0.99, 10.34, 32.94], [-0.96, 10.35, 30.09], [0.37, 12.92, 30.07], [0.39, 13.01, 27.04], [-0.9, 10.34, 27.32], [0.11, 6.23, 35.76], [1.48, 8.8, 35.91], [1.48, 8.8, 32.97], [0.11, 6.23, 32.94], [0.15, 6.2, 30.04], [1.47, 8.81, 30.03], [1.37, 8.8, 27.02], [0.21, 6.17, 27.16]], "relaxed_positions_A": [[-2.94, 15.3, 7.54], [-4.39, 12.72, 7.56], [-2.92, 10.17, 7.54], [-4.38, 17.89, 7.58], [-2.72, 13.49, 7.4], [-4.6, 10.92, 7.29], [-8.24, 8.36, 7.35], [-4.57, 16.13, 7.33], [-5.5, 10.28, 8.86], [-7.28, 7.72, 8.87], [-5.49, 15.43, 8.86], [-1.81, 12.86, 8.89], [-5.44, 18.6, 8.93], [-1.82, 16.06, 8.9], [-0.04, 13.48, 8.91], [-1.83, 10.96, 8.9], [-2.74, 15.41, 10.51], [-4.56, 12.86, 10.52], [-2.74, 10.29, 10.52], [-4.55, 17.99, 10.52], [-2.69, 13.45, 10.5], [-4.57, 10.91, 10.48], [-8.24, 8.34, 10.49], [-4.57, 16.09, 10.49], [-5.47, 10.27, 12.07], [-7.3, 7.72, 12.07], [-5.46, 15.43, 12.07], [-1.82, 12.86, 12.07], [-5.43, 18.59, 12.07], [-1.82, 16.05, 12.07], [-0.03, 13.48, 12.07], [-1.82, 10.96, 12.07], [-2.74, 15.41, 13.66], [-4.56, 12.86, 13.66], [-2.73, 10.29, 13.66], [-4.56, 18.0, 13.66], [-2.7, 13.45, 13.66], [-4.56, 10.91, 13.66], [-8.25, 8.34, 13.66], [-4.55, 16.1, 13.66], [-5.47, 10.27, 15.24], [-7.3, 7.72, 15.24], [-5.46, 15.43, 15.24], [-1.82, 12.86, 15.24], [-5.43, 18.59, 15.24], [-1.82, 16.05, 15.24], [-0.03, 13.48, 15.24], [-1.82, 10.96, 15.24], [-2.74, 15.41, 16.82], [-4.56, 12.86, 16.82], [-2.73, 10.29, 16.82], [-4.56, 18.0, 16.82], [-2.7, 13.45, 16.82], [-4.56, 10.91, 16.82], [-8.25, 8.34, 16.82], [-4.55, 16.1, 16.82], [-5.47, 10.27, 18.4], [-7.3, 7.72, 18.4], [-5.46, 15.43, 18.4], [-1.82, 12.86, 18.4], [-5.43, 18.59, 18.4], [-1.82, 16.05, 18.4], [-0.03, 13.48, 18.4], [-1.82, 10.96, 18.4], [-2.73, 15.42, 19.99], [-4.56, 12.84, 19.95], [-2.73, 10.3, 19.98], [-4.55, 18.01, 19.96], [-2.7, 13.46, 19.96], [-4.56, 10.91, 19.98], [-8.25, 8.36, 19.96], [-4.54, 16.11, 19.96], [-5.48, 10.25, 21.55], [-7.29, 7.73, 21.53], [-5.45, 15.41, 21.5], [-1.8, 12.88, 21.52], [-5.45, 18.61, 21.52], [-1.81, 16.07, 21.56], [-0.02, 13.48, 21.55], [-1.82, 10.98, 21.54], [-2.68, 15.46, 23.2], [-4.49, 12.82, 23.04], [-2.78, 10.37, 23.14], [-4.56, 18.01, 23.1], [-2.67, 13.53, 23.06], [-4.6, 10.89, 23.15], [-8.3, 8.4, 23.07], [-4.51, 16.13, 23.1], [-5.46, 10.08, 24.72], [-7.38, 7.71, 24.57], [-5.64, 15.26, 24.35], [-1.79, 12.98, 24.6], [-5.44, 18.61, 24.6], [-1.71, 16.1, 24.76], [-0.01, 13.44, 24.75], [-2.03, 11.17, 24.69], [2.54, 5.03, 7.54], [1.08, 2.45, 7.56], [-8.39, 10.17, 7.54], [1.09, 7.61, 7.58], [-8.19, 13.49, 7.4], [-10.07, 10.92, 7.29], [2.71, 8.36, 7.35], [0.9, 5.85, 7.33], [5.45, 10.28, 8.86], [3.67, 7.72, 8.87], [-0.01, 5.15, 8.86], [-7.28, 12.86, 8.89], [0.04, 8.32, 8.93], [-7.3, 16.06, 8.9], [-5.51, 13.48, 8.91], [-7.3, 10.96, 8.9], [2.73, 5.14, 10.51], [0.92, 2.58, 10.52], [-8.21, 10.29, 10.52], [0.92, 7.72, 10.52], [-8.17, 13.45, 10.5], [-10.05, 10.91, 10.48], [2.71, 8.34, 10.49], [0.91, 5.81, 10.49], [-5.47, 20.55, 12.07], [3.65, 7.72, 12.07], [0.01, 5.16, 12.07], [-7.3, 12.86, 12.07], [0.04, 8.31, 12.07], [-7.3, 16.05, 12.07], [-5.51, 13.48, 12.07], [-7.29, 10.96, 12.07], [-8.21, 15.41, 13.66], [0.91, 2.58, 13.66], [-8.2, 10.29, 13.66], [0.92, 7.72, 13.66], [-8.17, 13.45, 13.66], [-10.04, 10.91, 13.66], [2.7, 8.34, 13.66], [0.92, 5.83, 13.66], [-5.47, 20.55, 15.24], [3.65, 7.72, 15.24], [0.01, 5.16, 15.24], [-7.3, 12.86, 15.24], [0.04, 8.31, 15.24], [-7.3, 16.05, 15.24], [-5.51, 13.48, 15.24], [-7.29, 10.96, 15.24], [-8.21, 15.41, 16.82], [0.91, 2.58, 16.82], [-8.2, 10.29, 16.82], [0.92, 7.72, 16.82], [-8.17, 13.45, 16.82], [-10.04, 10.91, 16.82], [2.7, 8.34, 16.82], [0.92, 5.83, 16.82], [-5.47, 20.55, 18.4], [3.65, 7.72, 18.4], [0.01, 5.16, 18.4], [-7.3, 12.86, 18.4], [0.04, 8.31, 18.4], [-7.3, 16.05, 18.4], [-5.51, 13.48, 18.4], [-7.29, 10.96, 18.4], [2.74, 5.14, 19.99], [0.9, 2.6, 20.01], [-8.2, 10.31, 19.99], [0.92, 7.72, 19.99], [-8.18, 13.45, 19.99], [-10.03, 10.93, 19.96], [2.71, 8.33, 19.99], [0.92, 5.82, 20.0], [-0.0, 0.03, 21.5], [3.66, 7.7, 21.58], [-0.0, 5.16, 21.59], [-7.3, 12.86, 21.57], [0.04, 8.31, 21.58], [-7.29, 16.03, 21.59], [-5.51, 13.48, 21.5], [-7.28, 10.97, 21.56], [2.71, 5.11, 23.19], [0.86, 2.65, 23.29], [-8.14, 10.34, 23.2], [0.95, 7.74, 23.19], [-8.19, 13.42, 23.22], [-9.95, 11.0, 23.07], [2.73, 8.28, 23.22], [0.92, 5.84, 23.21], [5.39, 10.13, 24.29], [3.78, 7.57, 24.77], [-0.11, 5.24, 24.75], [-7.07, 12.77, 24.65], [0.07, 8.48, 24.71], [-7.33, 15.91, 24.81], [-5.39, 13.48, 24.5], [-7.2, 10.94, 24.8], [-2.94, 5.03, 7.54], [1.08, 12.72, 7.56], [2.56, 10.17, 7.54], [-4.38, 7.61, 7.58], [-2.72, 3.22, 7.4], [0.88, 10.92, 7.29], [-2.76, 8.36, 7.35], [-4.57, 5.85, 7.33], [-0.02, 10.28, 8.86], [-1.81, 7.72, 8.87], [-5.49, 5.15, 8.86], [-1.81, 2.59, 8.89], [-5.44, 8.32, 8.93], [-1.83, 5.78, 8.9], [-0.04, 3.2, 8.91], [3.65, 10.96, 8.9], [-2.74, 5.14, 10.51], [0.92, 12.86, 10.52], [2.74, 10.29, 10.52], [-4.55, 7.72, 10.52], [-2.69, 3.17, 10.5], [0.9, 10.91, 10.48], [-2.76, 8.34, 10.49], [-4.57, 5.81, 10.49], [0.0, 10.27, 12.07], [-1.82, 7.72, 12.07], [-5.47, 5.16, 12.07], [-1.82, 2.59, 12.07], [-5.43, 8.31, 12.07], [-1.82, 5.77, 12.07], [-0.03, 3.21, 12.07], [3.66, 10.96, 12.07], [-2.74, 5.14, 13.66], [0.92, 12.86, 13.66], [2.75, 10.29, 13.66], [-4.56, 7.72, 13.66], [-2.7, 3.17, 13.66], [0.91, 10.91, 13.66], [-2.77, 8.34, 13.66], [-4.55, 5.83, 13.66], [0.0, 10.27, 15.24], [-1.82, 7.72, 15.24], [-5.47, 5.16, 15.24], [-1.82, 2.59, 15.24], [-5.43, 8.31, 15.24], [-1.82, 5.77, 15.24], [-0.03, 3.21, 15.24], [3.66, 10.96, 15.24], [-2.74, 5.14, 16.82], [0.92, 12.86, 16.82], [2.75, 10.29, 16.82], [-4.56, 7.72, 16.82], [-2.7, 3.17, 16.82], [0.91, 10.91, 16.82], [-2.77, 8.34, 16.82], [-4.55, 5.83, 16.82], [0.0, 10.27, 18.4], [-1.82, 7.72, 18.4], [-5.47, 5.16, 18.4], [-1.82, 2.59, 18.4], [-5.43, 8.31, 18.4], [-1.82, 5.77, 18.4], [-0.03, 3.21, 18.4], [3.66, 10.96, 18.4], [-2.73, 5.13, 19.98], [0.92, 12.85, 19.98], [2.74, 10.29, 19.97], [-4.56, 7.72, 19.96], [-2.7, 3.17, 19.98], [0.91, 10.9, 19.99], [-2.77, 8.35, 19.96], [-4.55, 5.82, 19.97], [-0.01, 10.28, 21.59], [-1.83, 7.72, 21.51], [-5.46, 5.15, 21.55], [-1.83, 2.58, 21.56], [-5.43, 8.3, 21.52], [-1.83, 5.78, 21.55], [-0.04, 3.21, 21.61], [3.63, 10.94, 21.55], [-2.73, 5.13, 23.17], [0.9, 12.84, 23.16], [2.69, 10.22, 23.16], [-4.59, 7.68, 23.14], [-2.74, 3.17, 23.13], [0.87, 10.91, 23.22], [-2.82, 8.42, 23.07], [-4.53, 5.79, 23.12], [-0.29, 10.38, 24.75], [-1.61, 7.73, 24.33], [0.08, 15.36, 24.69], [-1.81, 2.39, 24.55], [-5.57, 8.2, 24.59], [-1.85, 5.96, 24.65], [-0.27, 3.35, 24.78], [3.76, 10.87, 24.57], [-9.75, 12.39, 35.69], [-8.38, 14.96, 35.84], [-8.38, 14.96, 32.9], [-9.75, 12.39, 32.87], [-9.72, 12.39, 30.01], [-8.36, 14.98, 30.02], [-8.25, 15.03, 27.09], [-9.7, 12.31, 27.14], [-4.82, 9.31, 35.69], [-3.45, 11.88, 35.84], [-3.45, 11.88, 32.9], [-4.82, 9.31, 32.87], [-4.84, 9.33, 30.03], [-3.45, 11.86, 30.03], [-3.41, 11.78, 27.12], [-4.74, 9.37, 27.17], [-8.66, 8.28, 35.69], [-7.29, 10.85, 35.84], [-7.29, 10.85, 32.9], [-8.66, 8.28, 32.87], [-8.62, 8.29, 29.99], [-7.28, 10.82, 30.06], [-7.36, 10.82, 27.13], [-8.65, 8.24, 27.01], [-7.01, 17.53, 35.69], [-5.64, 20.1, 35.84], [-5.64, 20.1, 32.9], [-7.01, 17.53, 32.87], [-7.05, 17.57, 30.07], [-5.64, 20.11, 30.03], [5.23, 9.85, 27.23], [3.84, 7.41, 27.29], [-3.73, 5.2, 35.69], [-2.36, 7.77, 35.84], [-2.36, 7.77, 32.9], [-3.73, 5.2, 32.87], [-3.78, 5.19, 29.99], [-2.35, 7.75, 30.02], [-2.35, 7.69, 27.3], [-3.83, 5.26, 27.01], [-2.09, 14.45, 35.69], [-6.19, 6.74, 35.84], [-6.19, 6.74, 32.9], [-2.09, 14.45, 32.87], [-2.07, 14.4, 29.98], [-6.2, 6.74, 29.98], [-6.23, 6.78, 27.03], [-2.23, 14.28, 27.11], [-5.92, 13.42, 35.69], [-4.55, 15.99, 35.84], [-4.55, 15.99, 32.9], [-5.92, 13.42, 32.87], [-5.94, 13.38, 30.05], [-4.55, 15.99, 30.03], [-4.53, 15.96, 27.33], [-6.03, 13.39, 27.26], [2.84, 11.37, 35.69], [-1.26, 3.66, 35.84], [-1.26, 3.66, 32.9], [2.84, 11.37, 32.87], [2.82, 11.41, 30.01], [-1.25, 3.68, 30.04], [-1.08, 3.63, 27.21], [2.79, 11.56, 27.13], [-0.99, 10.34, 35.69], [0.38, 12.91, 35.84], [0.38, 12.91, 32.9], [-0.99, 10.34, 32.87], [-0.96, 10.36, 30.07], [0.37, 12.93, 30.04], [0.39, 13.0, 27.05], [-0.91, 10.33, 27.3], [0.1, 6.23, 35.69], [1.47, 8.8, 35.84], [1.47, 8.8, 32.9], [0.1, 6.23, 32.87], [0.15, 6.2, 30.03], [1.46, 8.81, 30.0], [1.35, 8.8, 27.05], [0.21, 6.16, 27.15]], "largest_force_eV_per_A": 0.045}, "notes_on_the_results": {"warnings": ["HoAs has few states at its Fermi level, which its faces, strain or doping can therefore move, and it's calculated without spin–orbit coupling. On this k-mesh its slab shows a gap of 0.14 eV, within which that level is unsure, and the standard errors allow half of it."]}, "run_times": ["structure search with the learned potential PET-MAD and D3 (368 atoms): 1,293 s on 16 vCPUs (AMD EPYC).", "r²SCAN+rVV10 potentials and edges of a bulk crystal in our DFT code (8 atoms): 8 s on 16 vCPUs (Intel Xeon).", "HSE06 band edges of a bulk crystal in our DFT code (8 atoms): 14 s on 16 vCPUs (Intel Xeon).", "r²SCAN+rVV10 relaxation of a slab in our DFT code, 3 runs (80 to 368 atoms): 315 to 2,805 s each on 16 vCPUs (AMD EPYC, Intel Xeon).", "r²SCAN+rVV10 single point of a slab in our DFT code, 2 runs (288 to 368 atoms): 244 to 539 s each on 60 vCPUs (Intel Xeon).", "r²SCAN+rVV10 single point of a slab in our DFT code (80 atoms): 95 s on 16 vCPUs (AMD EPYC)."]}